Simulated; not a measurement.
{"formula": "RbGdP2S6", "space_group": "P-1", "property": "refractive index and optical absorption", "method": {"name": "r²SCAN+rVV10 by independent particles, moved to HSE06's gap, without excitons, local fields, phonons or spin–orbit coupling", "program": "dft", "known_error": "We have no test on magnets, and in our tests on 54 other crystals with direct gaps over 1.2 eV, it missed the refractive index measured below the gap by 3% on average."}, "notes": ["The onsets share the error of HSE06's gap. In our tests on 150 semiconductors to which it gave 1 to 4 eV, HSE06 missed the measured gap by 0.3 eV on average, and was up to about 1 eV too narrow in ionic ones.", "Coordinates of k are in the reciprocal axes of the conventional cell.", "The remaining notes are on the crystal's structure and ground state.", "The gap in r²SCAN+rVV10 is typically 20 to 30% too narrow, by our tests.", "r²SCAN+rVV10 can choose the wrong magnetic order, or give one to a crystal that really has none."], "caution": "The crystal's structure or ground state is in some doubt; see the notes after the results.", "values": {"refractive_index_at_long_wavelengths": 2.24, "electronic_permittivity": 5.01, "refractive_index_at_589_nm": 2.33, "refractive_index_at_589_nm_by_polarisation": {"at 48° from b": 2.22, "at 32° from a": 2.32, "at 38° from c": 2.44}, "birefringence_at_long_wavelengths": 0.191, "birefringence_at_589_nm": 0.211, "abbe_number": 19, "onset_of_direct_absorption_at_1_per_μm_eV": 3.6, "onset_above_band_gap_eV": 0.21, "onset_of_direct_absorption_at_10_per_μm_eV": 4.33, "direct_absorption_at_589_nm_per_μm": 0, "efficiency_of_an_ideal_solar_cell_0.5_μm_thick_by_direct_absorption_percent": 0.8}, "structure": {"cell": {"a": 7.207, "b": 7.301, "c": 9.216, "alpha": 93.41, "beta": 91.95, "gamma": 90.88}, "sites": [["Rb", "2i", 0.0205, 0.0836, 0.2514], ["Gd", "2i", 0.4763, 0.6161, 0.2539], ["P", "2i", 0.1489, 0.5235, 0.9683], ["P", "2i", 0.448, 0.8867, 0.5649], ["S", "2i", 0.1491, 0.4949, 0.7492], ["S", "2i", 0.2232, 0.7725, 0.058], ["S", "2i", 0.2207, 0.7807, 0.4526], ["S", "2i", 0.3188, 0.3326, 0.0525], ["S", "2i", 0.3546, 0.311, 0.4503], ["S", "2i", 0.4203, 0.0048, 0.7654]], "relaxed_in": "r²SCAN+rVV10", "starting_structure": "a guess, made by putting other elements into another crystal's structure, and relaxing or resizing it with learned potentials"}, "ground_state": {"method": "r²SCAN+rVV10", "program": "dft", "energy_above_hull_meV_per_atom": 0, "magnetic_order": "ferromagnetic", "kind_of_order_is_decided_in_this_method": false}, "notes_on_the_results": {"notes": ["Every transition is moved up by 0.99 eV, which makes the least direct gap 3.49 eV, as in HSE06. The band gap in HSE06 is 3.39 eV, and without phonons nothing is absorbed between the two.", "The transition across r²SCAN+rVV10's least direct gap, at the zone-boundary point k = (0.5, −0.5, 0), is weak: its Kane energy 2|p|²/m is 0.07 eV, as a mean over polarisations. That is summed over the 4 transitions within about 0.03 eV of the lowest. The first transition at that point whose mean Kane energy is 1 eV or more lies 0.88 eV higher.", "The polarisations' onsets lie close together: their spread, from where one reaches 1 per μm to where all do, is 0.07 eV.", "Up to 10 eV, the mean ε₂, smoothed by 0.1 eV, has a peak of 7.1 at 6.4 eV.", "In a magnet one shift for all transitions is crude, and those within an ion's own shell, which colour many such crystals, are missing. Local fields, which are strong in a molecule or a molecular ion, would lower the index most along its bonds, and can halve the birefringence. r²SCAN+rVV10 misplaces the f levels of Gd, so the transitions from or to them are unreliable.", "The remaining notes are on the crystal's structure and ground state.", "The magnetic order is undecided, since the lowest states are too close to rank with confidence."]}, "run_times": {"this_property": ["HSE06 single point with band energies (20 atoms, 18 k-points, bands at 7 k-points, spin-polarised): 50 s on 16 vCPUs (AMD EPYC).", "r²SCAN+rVV10 single point with independent-particle optics (20 atoms, 80 k-points, 193 bands, k·p interpolation between the k-points, spin-polarised): 62 s on 16 vCPUs (AMD EPYC).", "r²SCAN+rVV10 single point with independent-particle optics (20 atoms, 80 k-points, 1 k-point for the optics, 59 empty bands, spin-polarised): 68 s on 16 vCPUs (AMD EPYC).", "Together these used 48 vCPU-minutes."]}}